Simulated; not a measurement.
{"material": "P-3m1 PtTe₂(0001) on R3m MoS₂(0001)", "family": "metals on semiconductors and insulators", "design": {"substrate": "MoS2 R3m", "film": "PtTe2", "fit": 1}, "method": "One abrupt interface between two stoichiometric slabs in vacuum, at 0 K, with the film strained to the substrate. Indices are on the axes of each space group's standard setting. Each crystal was relaxed beforehand in r²SCAN+rVV10 in VASP. The learned potential PET-MAD ranked its faces and endings, and with D3 chose the arrangement, and but for magnetic metals and some other magnets set the film's thinning and inner displacements and each slab's far face, which DFT holds as they are. r²SCAN+rVV10 in our DFT code (PAW, 480 eV, dipole correction) relaxed up to 6 Å on each side of the interface, and the same atoms of each slab alone, for up to three pairs of endings. The values are those of the pair with the highest work of separation less the cost of its two cuts, which is the potential's less what the bare slabs gain in DFT. Band edges are those of the unstrained bulk crystals in HSE06, plus any spin–orbit shift from r²SCAN in VASP, lined up by the atoms' potentials in each slab's middle, and followed to the interface along any field there.", "check_against_measurements": {"summary": "The barriers were compared with published measurements on 249 pairs, whatever face was measured and with a pair's two barriers related by its measured gap, and were 0.45 eV off for electrons and 0.53 for holes (root mean square), with the largest misses on wide gaps. Their differences between two substrates under one metal beat predicting none, though for electrons only narrowly without the gaps of over 5 eV, but those between two metals on one substrate didn't: they were 0.44 eV off against 0.38, though 70% of those measured at 0.2 eV or more had the right sign. The works were compared with those of 62 pairs, mostly from liquid drops on ceramics or glass and then raised by 28% (the median by which the solid metals' calculated surface energies exceed their liquids' measured surface tensions), and were 0.76 J/m² too high on average, most of all on nitrides, SiC and diamond, and their differences were worse than predicting none (1.04 against 0.54 J/m²). The dipole is unchecked. Where two metals' barriers were calculated to differ by 0.65 eV or more, the measured difference was typically a third of that, so a ranking of metals is the calculation's, and may not hold in real contacts. The 25 electron barriers that were calculated at 0.6 eV or less, with 1.5 eV or more for holes, were 0.5 eV too low on average. About a fifth of the library was added after this comparison: most of its magnets, ordered alloys and semimetals, every crystal of over 24 atoms, and those with Pr, Nd or a noble gas. Eleven electron barriers with those metals, seven of them Cr's, were then 0.77 eV off, or 0.43 without Cr on BN, which was 2.2 eV too low. Three more were stopped unfinished.", "properties": {"electron barrier": {"bar": "missed, with an error in a change of substrate of 0.63 eV, against a bar of 0.40 and 1.31 for predicting no change", "least_change_taken_as_resolved": "0.65 eV"}, "hole barrier": {"bar": "missed, with an error in a change of substrate of 0.80 eV, against a bar of 0.40 and 1.71 for predicting no change", "least_change_taken_as_resolved": "0.8 eV"}}, "failed": {"a barrier's change between two metals on one substrate": "an error of 0.44 eV, against a bar of 0.40 and 0.38 for predicting no change", "work of separation": "an error in a change of 1.04 J/m², against a bar of 0.45 and 0.54 for predicting no change"}}, "known_limit": "Against measurements of liquid metals on crystals with a gap, this method's works of separation did worse than predicting no change. They are those of ideal, clean faces, and can be many times the measured ones, above all on diamond, SiC and nitrides. Our DFT code often warns that a k-mesh, which is shifted off Γ, lacks the crystal's symmetry. For 107 bulk crystals with that warning, the HSE06 gaps were within 0.1 eV of VASP's. Its effect on the slabs is untested.", "warnings": ["Nothing tests how far the two crystals would react in time, or whether this interface could be grown. Other faces, endings or oxygen contents can give very different values."], "substrate": {"formula": "MoS2", "space_group": "R3m", "lattice_lengths_A": [3.178, 3.178, 18.608], "face": "(0001)", "cells_in_the_ending": 1, "outer_planes_before_relaxing": "S, Mo at 1.6 Å", "on_the_relaxed_bare_face": "each element's outermost atom lies at a depth of 0.0 Å for S and 1.6 Å for Mo", "hse06_gap_eV": 1.41, "r2scan_rvv10_gap_without_spin_orbit_coupling_eV": 1.02, "spin_orbit_coupling_included": true, "bare_ionisation_energy_eV": 5.74, "bare_electron_affinity_eV": 4.33}, "film": {"formula": "PtTe2", "space_group": "P-3m1", "lattice_lengths_A": [4.042, 4.042, 5.304], "face": "(0001)", "cells_in_the_ending": 1, "outer_planes_before_relaxing": "Te, Pt at 1.4 Å, Te at 2.7 Å", "on_the_relaxed_bare_face": "each element's outermost atom lies at a depth of 0.0 Å for Te and 1.3 Å for Pt", "note": "The lattice lengths are the unstrained crystal's, and the bare levels the strained film's.", "bare_work_function_eV": 4.58}, "fit": "4 cells of PtTe₂(0001) on 7 of MoS₂(0001), with [1-210] along [41-50], in 61.2 Å² and 120 atoms; the film is strained by +4.0% and +4.0% in the plane and −5.7% along its normal", "values": {"electron_barrier_eV": 0.42, "hole_barrier_eV": 0.99, "work_of_separation_J_per_m2": 0.3, "shortest_distance_across_A": 3.47, "interface_dipole_eV": -0.16}, "standard_errors": {}, "definitions": {"electron_barrier_eV": "The substrate's conduction edge less the Fermi level.", "hole_barrier_eV": "The Fermi level less the substrate's valence edge.", "work_of_separation_J_per_m2": "The energy to part the interface into two relaxed slabs, with the film still strained.", "shortest_distance_across_A": "The shortest distance between an atom of the substrate and one of the film.", "interface_dipole_eV": "How far joining raises the film's levels against the substrate's, from where a common vacuum level puts them."}, "search": ["the learned potential PET-MAD, with D3's dispersion, relaxed 32 placings, and has a work of separation of 0.35 J/m² for this one", "MoS₂ ends, before relaxing and in one cell of its face, in S, Mo at 1.6 Å", "PtTe₂ ends, before relaxing and in one cell of its face, in Te, Pt at 1.4 Å, Te at 2.7 Å"], "other_endings": [], "bonding": "shortest distance across 3.47 Å (Te–S, the film's atom first); contacts within 1.17 times their covalent radii and 0.7 Å of both atoms' shortest: none", "structure": {"cell_A": [[-1.589, 8.256, 0.0], [-6.355, -5.504, 0.0], [0.0, 0.0, 51.2]], "symbols": "S Mo S S Mo S S Mo S S Mo S S Mo S S Mo S S Mo S S Mo S S Mo S S Mo S S Mo S S Mo S S Mo S S Mo S S Mo S S Mo S S Mo S S Mo S S Mo S S Mo S S Mo S S Mo S S Mo S S Mo S S Mo S S Mo S S Mo S S Mo S Te Pt Te Te Pt Te Te Pt Te Te Pt Te Te Pt Te Te Pt Te Te Pt Te Te Pt Te Te Pt Te Te Pt Te Te Pt Te Te Pt Te", "substrate_atoms": 84, "positions_from_the_learned_potential_A": [[-3.18, -1.83, 6.81], [-3.18, 0.01, 8.37], [-3.18, -1.82, 9.92], [-4.77, -2.75, 12.95], [-4.77, -0.92, 14.51], [-4.77, -2.75, 16.06], [-4.77, -0.92, 19.16], [-3.18, -1.83, 20.71], [-4.77, -0.92, 22.27], [-3.17, -1.84, 25.29], [-3.18, -0.01, 26.85], [-3.18, -1.84, 28.41], [-4.77, 0.93, 6.81], [-4.77, 2.76, 8.37], [-4.77, 0.93, 9.92], [-6.36, 0.0, 12.95], [-6.36, 1.83, 14.51], [-6.36, 0.0, 16.06], [-6.36, 1.83, 19.16], [-4.77, 0.92, 20.71], [-6.36, 1.83, 22.27], [-4.76, 0.91, 25.3], [-4.76, 2.74, 26.85], [-4.77, 0.91, 28.41], [-1.59, 0.93, 6.81], [-1.59, 2.76, 8.37], [-1.59, 0.93, 9.92], [-3.18, 0.0, 12.95], [-3.18, 1.83, 14.51], [-3.18, 0.0, 16.06], [-3.18, 1.83, 19.16], [-1.59, 0.92, 20.71], [-3.18, 1.83, 22.27], [-1.59, 0.9, 25.29], [-1.59, 2.74, 26.84], [-1.57, 0.9, 28.39], [-3.18, 3.68, 6.81], [-3.18, 5.51, 8.37], [-3.18, 3.68, 9.92], [-4.77, 2.75, 12.95], [-4.77, 4.59, 14.51], [-4.77, 2.75, 16.06], [-4.77, 4.59, 19.16], [-3.18, 3.67, 20.71], [-4.77, 4.59, 22.27], [-3.18, 3.66, 25.29], [-3.18, 5.49, 26.86], [-3.18, 3.65, 28.41], [-6.36, 3.68, 6.81], [-4.77, -2.74, 8.37], [-6.36, 3.68, 9.92], [-0.0, 0.0, 12.95], [-6.36, -3.67, 14.51], [-7.94, 2.75, 16.06], [-6.36, -3.67, 19.16], [-6.36, 3.67, 20.71], [-6.36, -3.67, 22.27], [-6.35, 3.66, 25.29], [-4.76, -2.76, 26.84], [-6.35, 3.67, 28.39], [-6.36, -1.83, 6.81], [-6.36, 0.01, 8.37], [-6.36, -1.82, 9.92], [-1.59, 2.75, 12.95], [-1.59, 4.59, 14.51], [-1.59, 2.75, 16.06], [-1.59, 4.59, 19.16], [-6.36, -1.83, 20.71], [-1.59, 4.59, 22.27], [-6.36, -1.84, 25.28], [-6.36, -0.01, 26.85], [-6.37, -1.85, 28.38], [-1.59, 6.43, 6.81], [-0.0, 0.01, 8.37], [-1.59, 6.43, 9.92], [-3.18, 5.5, 12.95], [-1.59, -0.92, 14.51], [-3.18, 5.5, 16.06], [-1.59, -0.92, 19.16], [-1.59, 6.42, 20.71], [-1.59, -0.92, 22.27], [-1.59, 6.41, 25.29], [-7.94, 2.74, 26.84], [-1.58, 6.41, 28.41], [-6.44, -3.77, 44.39], [-0.88, -0.56, 43.1], [-2.47, 1.27, 41.82], [-6.44, -3.77, 39.3], [-0.88, -0.56, 38.02], [-2.47, 1.28, 36.74], [-6.45, -3.76, 34.2], [-0.9, -0.56, 32.93], [-2.5, 1.29, 31.66], [-4.06, 3.11, 44.39], [-4.86, 0.81, 43.1], [-6.45, 2.65, 41.82], [-4.06, 3.11, 39.3], [-4.85, 0.82, 38.02], [-6.44, 2.66, 36.74], [-4.06, 3.12, 34.22], [-4.86, 0.82, 32.97], [-6.45, 2.63, 31.66], [-7.24, 0.35, 44.39], [-1.68, 3.57, 43.1], [-3.27, 5.4, 41.82], [-7.23, 0.36, 39.3], [-1.68, 3.57, 38.02], [-3.26, 5.41, 36.74], [-7.25, 0.37, 34.22], [-1.68, 3.58, 32.93], [-3.27, 5.41, 31.64], [-3.27, -1.02, 44.39], [-4.06, -3.31, 43.1], [-5.65, -1.48, 41.82], [-3.26, -1.01, 39.3], [-4.06, -3.31, 38.02], [-5.65, -1.47, 36.74], [-3.27, -1.02, 34.22], [-4.06, -3.31, 32.93], [-5.63, -1.45, 31.67]], "relaxed_positions_A": [[-3.18, -1.83, 6.81], [-3.18, 0.01, 8.37], [-3.18, -1.82, 9.92], [-4.77, -2.75, 12.95], [-4.77, -0.92, 14.51], [-4.77, -2.75, 16.06], [-4.77, -0.92, 19.16], [-3.18, -1.83, 20.71], [-4.77, -0.92, 22.27], [-3.17, -1.84, 25.3], [-3.18, -0.01, 26.86], [-3.18, -1.84, 28.42], [-4.77, 0.93, 6.81], [-4.77, 2.76, 8.37], [-4.77, 0.93, 9.92], [-6.36, 0.0, 12.95], [-6.36, 1.83, 14.51], [-6.36, 0.0, 16.06], [-6.36, 1.83, 19.16], [-4.77, 0.92, 20.71], [-6.36, 1.83, 22.27], [-4.77, 0.91, 25.31], [-4.77, 2.75, 26.86], [-4.77, 0.91, 28.42], [-1.59, 0.93, 6.81], [-1.59, 2.76, 8.37], [-1.59, 0.93, 9.92], [-3.18, 0.0, 12.95], [-3.18, 1.83, 14.51], [-3.18, 0.0, 16.06], [-3.18, 1.83, 19.16], [-1.59, 0.92, 20.71], [-3.18, 1.83, 22.27], [-1.59, 0.9, 25.29], [-1.59, 2.74, 26.84], [-1.57, 0.91, 28.39], [-3.18, 3.68, 6.81], [-3.18, 5.51, 8.37], [-3.18, 3.68, 9.92], [-4.77, 2.75, 12.95], [-4.77, 4.59, 14.51], [-4.77, 2.75, 16.06], [-4.77, 4.59, 19.16], [-3.18, 3.67, 20.71], [-4.77, 4.59, 22.27], [-3.18, 3.67, 25.3], [-3.18, 5.5, 26.86], [-3.17, 3.65, 28.41], [-6.36, 3.68, 6.81], [-4.77, -2.74, 8.37], [-6.36, 3.68, 9.92], [0.0, 0.0, 12.95], [-6.36, -3.67, 14.51], [-7.94, 2.75, 16.06], [-6.36, -3.67, 19.16], [-6.36, 3.67, 20.71], [-6.36, -3.67, 22.27], [-6.35, 3.66, 25.29], [-4.77, -2.75, 26.84], [-6.36, 3.68, 28.39], [-6.36, -1.83, 6.81], [-6.36, 0.01, 8.37], [-6.36, -1.82, 9.92], [-1.59, 2.75, 12.95], [-1.59, 4.59, 14.51], [-1.59, 2.75, 16.06], [-1.59, 4.59, 19.16], [-6.36, -1.83, 20.71], [-1.59, 4.59, 22.27], [-6.36, -1.84, 25.29], [-6.36, -0.01, 26.86], [-6.37, -1.85, 28.39], [-1.59, 6.43, 6.81], [-0.0, 0.01, 8.37], [-1.59, 6.43, 9.92], [-3.18, 5.5, 12.95], [-1.59, -0.92, 14.51], [-3.18, 5.5, 16.06], [-1.59, -0.92, 19.16], [-1.59, 6.42, 20.71], [-1.59, -0.92, 22.27], [-1.59, 6.41, 25.3], [-7.94, 2.74, 26.84], [-1.59, 6.42, 28.42], [-6.43, -3.73, 44.39], [-0.87, -0.52, 43.1], [-2.46, 1.32, 41.81], [-6.43, -3.72, 39.3], [-0.87, -0.51, 38.02], [-2.46, 1.32, 36.74], [-6.45, -3.77, 34.3], [-0.89, -0.55, 33.02], [-2.5, 1.29, 31.75], [-4.05, 3.15, 44.39], [-4.84, 0.86, 43.1], [-6.43, 2.69, 41.81], [-4.04, 3.16, 39.3], [-4.84, 0.86, 38.02], [-6.43, 2.7, 36.74], [-4.06, 3.12, 34.32], [-4.85, 0.82, 33.06], [-6.44, 2.63, 31.75], [-7.22, 0.4, 44.39], [-1.66, 3.61, 43.1], [-3.25, 5.44, 41.81], [-7.22, 0.4, 39.3], [-1.66, 3.61, 38.02], [-3.25, 5.45, 36.74], [-7.25, 0.36, 34.32], [-1.68, 3.58, 33.03], [-3.26, 5.41, 31.73], [-3.25, -0.98, 44.39], [-4.05, -3.27, 43.1], [-5.64, -1.44, 41.81], [-3.25, -0.97, 39.3], [-4.04, -3.26, 38.02], [-5.63, -1.43, 36.74], [-3.26, -1.03, 34.32], [-4.05, -3.31, 33.03], [-5.63, -1.46, 31.76]], "largest_force_eV_per_A": 0.02}, "run_times": ["structure search with the learned potential PET-MAD and D3 (120 atoms): 123 s on 16 vCPUs (AMD EPYC).", "r²SCAN+rVV10 potentials and edges of a bulk crystal in our DFT code (3 atoms): 9 s on 16 vCPUs (AMD EPYC).", "HSE06 band edges of a bulk crystal in our DFT code (3 atoms): 17 s on 16 vCPUs (AMD EPYC).", "r²SCAN+rVV10 relaxation of a slab in our DFT code, 3 runs (36 to 120 atoms): 39 to 185 s each on 16 vCPUs (AMD EPYC).", "r²SCAN+rVV10 single point of a slab in our DFT code (120 atoms): 164 s on 60 vCPUs (Intel Xeon).", "r²SCAN+rVV10 single point of a slab in our DFT code, 2 runs (36 to 84 atoms): 66 to 152 s each on 16 vCPUs (AMD EPYC)."]}